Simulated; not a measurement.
{"material": "P6₃/m Si₃N₄(10-10) on Pbam Bi₂Al₄O₉(010)", "family": "junctions of semiconductors and insulators", "design": {"substrate": "Bi2Al4O9", "film": "Si3N4", "fit": 1}, "method": "One abrupt interface between two stoichiometric slabs in vacuum, at 0 K, with the film strained to the substrate. Indices are on the axes of each space group's standard setting. Each crystal was relaxed beforehand in r²SCAN+rVV10 in VASP. The learned potential PET-MAD ranked its faces and endings, and with D3 chose the arrangement, and but for magnetic metals and some other magnets set the film's thinning and inner displacements and each slab's far face, which DFT holds as they are. r²SCAN+rVV10 in our DFT code (PAW, 480 eV, dipole correction) relaxed up to 6 Å on each side of the interface, and the same atoms of each slab alone, for up to three pairs of endings. The values are those of the pair with the highest work of separation less the cost of its two cuts, which is the potential's less what the bare slabs gain in DFT. Band edges are those of the unstrained bulk crystals in HSE06, plus any spin–orbit shift from r²SCAN in VASP, lined up by the atoms' potentials in each slab's middle, and followed to the interface along any field there.", "check_against_measurements": {"summary": "The valence offsets were compared with published measurements on 103 pairs, whatever face was measured, and the conduction offsets on 40, many of them derived from measured gaps. They were 0.91 and 0.93 eV off (root mean square). Half of the valence offsets were within 0.38 eV, but 19 missed by over 1 eV, and the worst by 3.9 eV. Sorted afterwards, those with a face that is said to be made neutral by a partly filled plane, or with a warning of a field, did no better than predicting no change, and those with a gap of over 6 eV were about 1.2 eV off. The work and the dipole are unchecked. About a fifth of the library was added after this comparison: most of its magnets, ordered alloys and semimetals, every crystal of over 24 atoms, and those with Pr, Nd or a noble gas.", "properties": {"valence offset": {"bar": "missed, with a mean error in a change of 0.92 eV, against a bar of 0.35 and 1.76 for predicting no change", "least_change_taken_as_resolved": "0.95 eV"}, "conduction offset": {"bar": "missed, with a mean error in a change of 0.70 eV, against a bar of 0.35 and 1.42 for predicting no change", "least_change_taken_as_resolved": "0.95 eV"}}}, "warnings": ["Only those faces of Bi₂Al₄O₉ that have small cells were tried, so it may have one of lower energy.", "Nothing tests how far the two crystals would react in time, or whether this interface could be grown. Other faces, endings or oxygen contents can give very different values."], "caution": "Some of these results are doubtful; see the notes after them.", "substrate": {"formula": "Bi2Al4O9", "space_group": "Pbam", "lattice_lengths_A": [7.695, 8.102, 5.677], "face": "(010)", "cells_in_the_ending": 1, "outer_planes_before_relaxing": "Bi, O₂ at 0.3 Å, Al at 1.4 Å, O₂ at 2.1 Å", "on_the_relaxed_bare_face": "each element's outermost atom lies at a depth of 0.0 Å for Bi, 0.3 Å for O and 1.5 Å for Al", "hse06_gap_eV": 3.86, "r2scan_rvv10_gap_without_spin_orbit_coupling_eV": 3.17, "spin_orbit_coupling_included": true, "bare_ionisation_energy_eV": 6.43, "bare_electron_affinity_eV": 2.57}, "film": {"formula": "Si3N4", "space_group": "P6_3/m", "lattice_lengths_A": [7.597, 7.597, 2.903], "face": "(10-10)", "cells_in_the_ending": 1, "outer_planes_before_relaxing": "Si, N₃ at 0.6 Å, Si at 1.1 Å, Si at 1.5 Å", "on_the_relaxed_bare_face": "each element's outermost atom lies at a depth of 0.0 Å for N and 0.2 Å for Si", "note": "The lattice lengths are the unstrained crystal's, and the bare levels the strained film's.", "hse06_gap_eV": 5.79, "r2scan_rvv10_gap_without_spin_orbit_coupling_eV": 4.97, "spin_orbit_coupling_included": false, "bare_ionisation_energy_eV": 6.89, "bare_electron_affinity_eV": 1.1}, "fit": "2 cells of Si₃N₄(10-10) on 1 of Bi₂Al₄O₉(010), with [0001] along [001], in 43.7 Å² and 159 atoms; the film is strained by +1.3% and −2.2% in the plane and +0.1% along its normal", "values": {"valence_offset_eV": 1.59, "conduction_offset_eV": 3.52, "work_of_separation_J_per_m2": 2.54, "shortest_distance_across_A": 1.61, "interface_dipole_eV": 2.04, "alignment": "staggered (type II), with the lower conduction edge in Bi₂Al₄O₉ and the higher valence edge in Si₃N₄"}, "standard_errors": {}, "definitions": {"valence_offset_eV": "The film's valence edge less the substrate's.", "conduction_offset_eV": "The film's conduction edge less the substrate's.", "work_of_separation_J_per_m2": "The energy to part the interface into two relaxed slabs, with the film still strained.", "shortest_distance_across_A": "The shortest distance between an atom of the substrate and one of the film.", "interface_dipole_eV": "How far joining raises the film's levels against the substrate's, from where a common vacuum level puts them."}, "search": ["the learned potential PET-MAD, with D3's dispersion, relaxed 32 placings, and has a work of separation of 2.52 J/m² for this one", "Bi₂Al₄O₉ ends, before relaxing and in one cell of its face, in Bi, O₂ at 0.3 Å, Al at 1.4 Å, O₂ at 2.1 Å", "Si₃N₄ ends, before relaxing and in one cell of its face, in Si, N₃ at 0.6 Å, Si at 1.1 Å, Si at 1.5 Å"], "other_endings": [], "bonding": "shortest distance across 1.61 Å (Si–O, the film's atom first); contacts within 1.17 times their covalent radii and 0.7 Å of both atoms' shortest: Si–O 4.6 per nm² at 1.61 Å, N–Bi 4.6 per nm² at 2.11–2.20 Å", "structure": {"cell_A": [[5.677, 0.0, 0.0], [0.0, 7.695, 0.0], [0.0, 0.0, 53.76]], "symbols": "Bi O O Al O O Al Al O O O Al Bi O O O O Bi Al O O Al Al O O O Al Bi O O O O Bi Al O O Al Al O O O Al Bi O O O O Bi Al O O Al Al O O O Al Bi O O O O Bi Al O O Al Al O O O Al O O Bi Si N N N Si Si N N Si Si N N N Si Si N N N Si Si N N Si Si N N N Si Si N N N Si Si N N Si Si N N N Si Si N N N Si Si N N Si Si N N N Si Si N N N Si Si N N Si Si N N N Si Si N N N Si Si N N Si Si N N N Si", "substrate_atoms": 75, "positions_from_the_learned_potential_A": [[5.57, 1.95, 6.63], [1.67, 2.85, 6.88], [4.44, 3.17, 7.81], [2.82, 2.62, 8.16], [2.89, 0.83, 8.45], [0.07, 0.73, 8.39], [4.26, 7.64, 9.33], [1.49, 7.62, 9.32], [2.35, 3.44, 9.63], [0.03, 6.53, 9.78], [2.86, 6.43, 9.7], [2.77, 4.88, 10.54], [0.13, 2.69, 10.52], [1.45, 0.92, 10.87], [4.27, 0.93, 10.86], [4.23, 4.78, 11.56], [1.39, 4.86, 11.65], [5.62, 6.42, 11.92], [2.87, 1.15, 11.95], [2.83, 2.78, 12.57], [0.0, 2.75, 12.71], [1.48, 3.85, 13.26], [4.2, 3.85, 13.26], [2.84, 0.0, 13.26], [0.0, 4.95, 13.82], [2.84, 4.91, 13.97], [2.84, 6.55, 14.58], [0.0, 1.28, 14.6], [1.42, 2.87, 14.93], [4.26, 2.87, 14.93], [4.26, 6.72, 15.64], [1.42, 6.72, 15.64], [0.0, 5.13, 15.98], [2.84, 2.7, 16.0], [2.84, 1.06, 16.61], [0.0, 1.1, 16.76], [4.2, 0.0, 17.31], [1.48, 0.0, 17.31], [2.84, 3.85, 17.31], [0.0, 6.59, 17.87], [2.84, 6.64, 18.02], [2.84, 4.99, 18.63], [0.0, 2.56, 18.65], [1.42, 0.97, 18.98], [4.26, 0.97, 18.98], [4.26, 4.82, 19.69], [1.42, 4.82, 19.69], [0.0, 6.41, 20.03], [2.84, 1.14, 20.05], [2.84, 2.79, 20.66], [0.0, 2.75, 20.81], [1.48, 3.85, 21.36], [4.2, 3.85, 21.36], [2.84, 0.0, 21.36], [0.01, 4.93, 21.98], [2.84, 4.91, 22.05], [2.87, 6.54, 22.69], [5.61, 1.27, 22.65], [1.39, 2.83, 22.97], [4.24, 2.9, 23.04], [4.25, 6.72, 23.83], [1.42, 6.73, 23.74], [0.09, 4.98, 24.11], [2.78, 2.8, 24.08], [2.85, 1.25, 24.95], [5.68, 1.17, 24.76], [4.26, 0.05, 25.38], [1.44, 0.06, 25.25], [2.49, 4.27, 24.96], [0.06, 7.23, 26.43], [2.79, 6.85, 26.19], [2.64, 5.09, 26.49], [3.98, 4.5, 27.41], [1.24, 4.59, 27.42], [0.93, 1.12, 27.95], [5.32, 4.74, 46.96], [1.06, 0.68, 47.13], [1.07, 5.58, 46.97], [5.32, 3.11, 46.88], [1.06, 2.16, 46.45], [1.07, 7.16, 46.04], [5.32, 6.94, 45.07], [1.06, 2.17, 44.69], [5.32, 2.12, 43.72], [5.32, 6.82, 43.34], [1.07, 5.97, 42.88], [5.32, 3.54, 42.73], [5.32, 0.73, 42.69], [1.07, 4.37, 42.22], [5.32, 0.93, 40.96], [1.07, 4.57, 40.5], [1.07, 1.76, 40.46], [5.32, 7.03, 40.28], [1.07, 6.17, 39.83], [1.07, 3.18, 39.46], [5.32, 3.16, 38.49], [1.07, 5.98, 38.11], [5.32, 5.96, 37.14], [5.32, 2.98, 36.77], [1.07, 2.12, 36.31], [5.32, 7.38, 36.14], [5.32, 4.58, 36.1], [1.07, 0.52, 35.63], [5.32, 4.78, 34.38], [1.06, 0.72, 33.92], [1.07, 5.61, 33.89], [5.32, 3.18, 33.72], [1.07, 2.33, 33.25], [1.07, 7.03, 32.87], [5.32, 7.0, 31.92], [1.07, 2.18, 31.53], [5.32, 2.13, 30.57], [5.3, 6.82, 30.19], [1.06, 5.99, 29.72], [5.37, 3.51, 29.49], [5.28, 0.73, 29.56], [1.11, 4.4, 29.01], [2.49, 4.74, 46.96], [3.9, 0.68, 47.13], [3.9, 5.58, 46.97], [2.48, 3.11, 46.88], [3.9, 2.16, 46.45], [3.9, 7.16, 46.04], [2.48, 6.94, 45.07], [3.9, 2.17, 44.69], [2.48, 2.12, 43.72], [2.49, 6.82, 43.34], [3.9, 5.97, 42.88], [2.49, 3.54, 42.73], [2.49, 0.73, 42.69], [3.9, 4.37, 42.22], [2.49, 0.93, 40.96], [3.9, 4.57, 40.5], [3.9, 1.76, 40.46], [2.48, 7.03, 40.28], [3.9, 6.17, 39.83], [3.9, 3.18, 39.46], [2.49, 3.16, 38.49], [3.9, 5.98, 38.11], [2.49, 5.96, 37.14], [2.49, 2.98, 36.77], [3.9, 2.12, 36.31], [2.49, 7.38, 36.14], [2.49, 4.58, 36.1], [3.9, 0.52, 35.63], [2.49, 4.78, 34.38], [3.91, 0.72, 33.92], [3.9, 5.61, 33.89], [2.49, 3.18, 33.72], [3.9, 2.32, 33.25], [3.9, 7.03, 32.88], [2.49, 7.0, 31.92], [3.9, 2.16, 31.53], [2.49, 2.11, 30.54], [2.49, 6.83, 30.18], [3.9, 5.94, 29.74], [2.5, 3.52, 29.54], [2.43, 0.72, 29.54], [3.94, 4.35, 29.0]], "relaxed_positions_A": [[5.57, 1.95, 6.63], [1.67, 2.85, 6.88], [4.44, 3.17, 7.81], [2.82, 2.62, 8.16], [2.89, 0.83, 8.45], [0.07, 0.73, 8.39], [4.26, 7.64, 9.33], [1.49, 7.62, 9.32], [2.35, 3.44, 9.63], [0.03, 6.53, 9.78], [2.86, 6.43, 9.7], [2.77, 4.88, 10.54], [0.13, 2.69, 10.52], [1.45, 0.92, 10.87], [4.27, 0.93, 10.86], [4.23, 4.78, 11.56], [1.39, 4.86, 11.65], [5.62, 6.42, 11.92], [2.87, 1.15, 11.95], [2.83, 2.78, 12.57], [0.0, 2.75, 12.71], [1.48, 3.85, 13.26], [4.2, 3.85, 13.26], [2.84, 0.0, 13.26], [0.0, 4.95, 13.82], [2.84, 4.91, 13.97], [2.84, 6.55, 14.58], [0.0, 1.28, 14.6], [1.42, 2.87, 14.93], [4.26, 2.87, 14.93], [4.26, 6.72, 15.64], [1.42, 6.72, 15.64], [0.0, 5.13, 15.98], [2.84, 2.7, 16.0], [2.84, 1.06, 16.61], [0.0, 1.1, 16.76], [4.2, 0.0, 17.31], [1.48, 0.0, 17.31], [2.84, 3.85, 17.31], [0.0, 6.59, 17.87], [2.84, 6.64, 18.02], [2.84, 4.99, 18.63], [0.0, 2.56, 18.65], [1.42, 0.97, 18.98], [4.26, 0.97, 18.98], [4.26, 4.82, 19.69], [1.42, 4.82, 19.69], [0.0, 6.41, 20.03], [2.84, 1.14, 20.05], [2.84, 2.79, 20.66], [0.0, 2.75, 20.81], [1.48, 3.85, 21.36], [4.2, 3.85, 21.36], [2.84, 0.0, 21.36], [0.01, 4.94, 21.98], [2.84, 4.92, 22.04], [2.87, 6.54, 22.69], [5.6, 1.28, 22.68], [1.39, 2.83, 22.97], [4.23, 2.91, 23.04], [4.26, 6.73, 23.82], [1.42, 6.76, 23.74], [0.1, 5.01, 24.12], [2.78, 2.81, 24.08], [2.85, 1.26, 24.95], [5.68, 1.2, 24.78], [4.26, 0.05, 25.39], [1.44, 0.07, 25.26], [2.48, 4.29, 24.94], [0.07, 7.2, 26.41], [2.8, 6.86, 26.19], [2.63, 5.09, 26.49], [3.97, 4.49, 27.39], [1.23, 4.59, 27.41], [0.92, 1.12, 27.97], [5.32, 4.73, 46.97], [1.06, 0.67, 47.14], [1.06, 5.57, 46.98], [5.32, 3.11, 46.89], [1.06, 2.15, 46.46], [1.06, 7.16, 46.05], [5.32, 6.93, 45.08], [1.06, 2.16, 44.7], [5.32, 2.11, 43.73], [5.32, 6.81, 43.35], [1.06, 5.96, 42.89], [5.32, 3.54, 42.74], [5.32, 0.72, 42.7], [1.06, 4.36, 42.23], [5.32, 0.92, 40.98], [1.06, 4.56, 40.51], [1.06, 1.76, 40.47], [5.32, 7.02, 40.3], [1.06, 6.16, 39.84], [1.06, 3.18, 39.47], [5.32, 3.15, 38.5], [1.06, 5.98, 38.12], [5.32, 5.96, 37.15], [5.32, 2.97, 36.78], [1.06, 2.11, 36.32], [5.32, 7.38, 36.15], [5.32, 4.57, 36.11], [1.06, 0.51, 35.65], [5.32, 4.77, 34.39], [1.06, 0.72, 33.92], [1.06, 5.61, 33.89], [5.32, 3.17, 33.72], [1.06, 2.32, 33.26], [1.06, 7.02, 32.88], [5.32, 6.98, 31.92], [1.07, 2.18, 31.54], [5.32, 2.12, 30.58], [5.3, 6.8, 30.2], [1.05, 5.98, 29.71], [5.38, 3.48, 29.47], [5.27, 0.72, 29.57], [1.1, 4.39, 29.0], [2.48, 4.73, 46.97], [3.89, 0.67, 47.14], [3.9, 5.57, 46.98], [2.48, 3.11, 46.89], [3.9, 2.15, 46.46], [3.9, 7.16, 46.05], [2.48, 6.93, 45.08], [3.9, 2.16, 44.7], [2.48, 2.11, 43.73], [2.48, 6.81, 43.35], [3.9, 5.96, 42.89], [2.48, 3.54, 42.74], [2.48, 0.72, 42.7], [3.9, 4.36, 42.23], [2.48, 0.92, 40.98], [3.9, 4.56, 40.51], [3.9, 1.76, 40.47], [2.48, 7.02, 40.3], [3.9, 6.16, 39.84], [3.9, 3.18, 39.47], [2.48, 3.15, 38.5], [3.9, 5.98, 38.12], [2.48, 5.96, 37.15], [2.48, 2.97, 36.78], [3.9, 2.11, 36.32], [2.48, 7.38, 36.15], [2.48, 4.57, 36.11], [3.9, 0.51, 35.65], [2.48, 4.77, 34.39], [3.9, 0.71, 33.93], [3.9, 5.61, 33.9], [2.48, 3.17, 33.72], [3.9, 2.31, 33.26], [3.9, 7.02, 32.89], [2.48, 6.99, 31.92], [3.9, 2.15, 31.53], [2.49, 2.1, 30.55], [2.48, 6.82, 30.18], [3.9, 5.93, 29.73], [2.5, 3.51, 29.52], [2.42, 0.71, 29.53], [3.94, 4.34, 28.99]], "largest_force_eV_per_A": 0.029}, "notes_on_the_results": {"warnings": ["Alone, the slab of Si₃N₄ has states deep in its gap, as a face that isn't fully reconstructed does. Its bare levels, the dipole and the work may therefore be far from a real surface's, and so may the line-up where the crystals hardly bond.", "The joined cell has rearranged, moving an atom of Bi in Bi₂Al₄O₉ by 2.6 Å, and another search could end elsewhere.", "The crystals have begun to react or mix, and the values include that. These atoms have lost at least half of their shortest bonds to their own crystal, and are bonded to the other: 1 Bi of Bi₂Al₄O₉ (from O to N)."]}, "run_times": ["structure search with the learned potential PET-MAD and D3 (159 atoms): 714 s on 16 vCPUs (AMD EPYC).", "r²SCAN+rVV10 potentials and edges of a bulk crystal in our DFT code, 2 runs (14 to 30 atoms): 7 s each on 16 vCPUs (AMD EPYC).", "HSE06 band edges of a bulk crystal in our DFT code (30 atoms): 16 s on 60 vCPUs (AMD EPYC).", "HSE06 band edges of a bulk crystal in our DFT code (14 atoms): 12 s on 16 vCPUs (AMD EPYC).", "r²SCAN+rVV10 relaxation of a slab in our DFT code, 3 runs (75 to 159 atoms): 46 to 347 s each on 16 vCPUs (AMD EPYC, Intel Xeon).", "r²SCAN+rVV10 single point of a slab in our DFT code, 3 runs (75 to 159 atoms): 35 to 125 s each on 16 vCPUs (AMD EPYC)."]}